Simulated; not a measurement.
{"formula": "Cr2Pt8P", "space_group": "P4/mmm", "property": "magnetic ground state among collinear orders", "method": {"name": "r²SCAN", "program": "dft", "known_error": "On metals of V to Ni other than oxides and halides in our tests, it told rightly whether a magnet has a net moment or is an antiferromagnet in 82 of 96, made strong magnets' net moments 14% too large on average, and gave moments to 13 of 22 that have no magnetic order. Its competing phases and elements may have used any of our builds. Put on one zero, their energies agreed within 0.13 meV per atom in nine of ten, but about one magnetic run in fifty ended in another state."}, "notes": ["The moments are spins alone, and a site's is that within a sphere whose radius is about 0.4 of its atom's shortest bond.", "A label such as Pt1 counts that element's sites, in the structure's order.", "The values with spin–orbit coupling rest on a further run, with no atom moved and the spins started along c. All the others leave it out.", "The polarisation is averaged over about 0.1 eV.", "Moments that are too large can reverse the polarisation's sign, as they do in iron.", "In our tests r²SCAN made most magnetic metals' net moments too large, a few by over half. A weak moment can be several times too large, and even a large one may not be real."], "caution": "Some of these results are doubtful; see the notes after them.", "values": {"magnetic_order": "ferromagnetic", "kind_of_order_is_decided_in_this_method": true, "net_moment_μB_per_formula_unit": 6.14, "magnetisation_T": 0.43, "site_moments_μB": {"Cr": 3.16, "Pt1": -0.12, "Pt2": -0.04, "P": -0.03}, "spin_polarisation_at_fermi_level_percent": 53, "with_spin_orbit": {"sizes_of_spin_moments_μB": {"Cr": 3.17}, "net_spin_moment_μB_per_formula_unit": 6.31}, "without_it_on_the_same_k_points": {"sizes_of_spin_moments_μB": {"Cr": 3.17}, "net_spin_moment_μB_per_formula_unit": 6.26}, "list_of_orders": [{"order": "parallel spins", "energy_meV_per_magnetic_atom": 0}, {"order": "spins opposed in none of the Cr–Cr pairs at 3.84 Å, none at 3.90 Å and all at 6.99 Å", "energy_meV_per_magnetic_atom": 8.1}, {"order": "spins opposed in none of the Cr–Cr pairs at 3.84 Å, 1/4 at 3.90 Å and none at 6.99 Å", "energy_meV_per_magnetic_atom": 37}, {"order": "spins opposed in all of the Cr–Cr pairs at 3.84 Å, all at 3.90 Å and all at 6.99 Å", "energy_meV_per_magnetic_atom": 40}]}, "structure": {"cell": {"a": 3.898, "c": 10.838}, "sites": [["Cr", "2g", 0, 0, 0.3227], ["Pt", "2e", 0, 0.5, 0.5], ["Pt", "2h", 0.5, 0.5, 0.319], ["Pt", "4i", 0, 0.5, 0.1344], ["P", "1c", 0.5, 0.5, 0]], "relaxed_in": "r²SCAN", "starting_structure": "a guess, made by putting other elements into another crystal's structure, and relaxing or resizing it with learned potentials"}, "ground_state": {"method": "r²SCAN", "program": "dft", "energy_above_hull_meV_per_atom": 0}, "notes_on_the_results": {"notes": ["By their coarse meshes of k-points, the list's energies can be several meV off.", "This is the lowest state found from 13 collinear starts. The list's distances and energies, per Cr, are from rougher runs with fewer k-points, on the structure relaxed from parallel spins. With the full k-points, and relaxed only where that promised a gain, the best other state lies 8.0 meV per Cr higher. The list leaves out further states, from +43 up."]}}